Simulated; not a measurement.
{"material": "Pa-3 PdAs₂(111) on P6₃/mmc WSe₂(0001)", "family": "metals on semiconductors and insulators", "design": {"substrate": "WSe2", "film": "PdAs2", "fit": 1}, "method": "One abrupt interface between two stoichiometric slabs in vacuum, at 0 K, with the film strained to the substrate. Indices are on the axes of each space group's standard setting. Each crystal was relaxed beforehand in r²SCAN+rVV10 in VASP. The learned potential PET-MAD ranked its faces and endings, and with D3 chose the arrangement, and but for magnetic metals and some other magnets set the film's thinning and inner displacements and each slab's far face, which DFT holds as they are. r²SCAN+rVV10 in our DFT code (PAW, 480 eV, dipole correction) relaxed up to 6 Å on each side of the interface, and the same atoms of each slab alone, for up to three pairs of endings. The values are those of the pair with the highest work of separation less the cost of its two cuts, which is the potential's less what the bare slabs gain in DFT. Band edges are those of the unstrained bulk crystals in HSE06, plus any spin–orbit shift from r²SCAN in VASP, lined up by the atoms' potentials in each slab's middle, and followed to the interface along any field there.", "check_against_measurements": {"summary": "The barriers were compared with published measurements on 249 pairs, whatever face was measured and with a pair's two barriers related by its measured gap, and were 0.45 eV off for electrons and 0.53 for holes (root mean square), with the largest misses on wide gaps. Their differences between two substrates under one metal beat predicting none, though for electrons only narrowly without the gaps of over 5 eV, but those between two metals on one substrate didn't: they were 0.44 eV off against 0.38, though 70% of those measured at 0.2 eV or more had the right sign. The works were compared with those of 62 pairs, mostly from liquid drops on ceramics or glass and then raised by 28% (the median by which the solid metals' calculated surface energies exceed their liquids' measured surface tensions), and were 0.76 J/m² too high on average, most of all on nitrides, SiC and diamond, and their differences were worse than predicting none (1.04 against 0.54 J/m²). The dipole is unchecked. Where two metals' barriers were calculated to differ by 0.65 eV or more, the measured difference was typically a third of that, so a ranking of metals is the calculation's, and may not hold in real contacts. The 25 electron barriers that were calculated at 0.6 eV or less, with 1.5 eV or more for holes, were 0.5 eV too low on average. About a fifth of the library was added after this comparison: most of its magnets, ordered alloys and semimetals, every crystal of over 24 atoms, and those with Pr, Nd or a noble gas. Eleven electron barriers with those metals, seven of them Cr's, were then 0.77 eV off, or 0.43 without Cr on BN, which was 2.2 eV too low. Three more were stopped unfinished.", "properties": {"electron barrier": {"bar": "missed, with an error in a change of substrate of 0.63 eV, against a bar of 0.40 and 1.31 for predicting no change", "least_change_taken_as_resolved": "0.65 eV"}, "hole barrier": {"bar": "missed, with an error in a change of substrate of 0.80 eV, against a bar of 0.40 and 1.71 for predicting no change", "least_change_taken_as_resolved": "0.8 eV"}}, "failed": {"a barrier's change between two metals on one substrate": "an error of 0.44 eV, against a bar of 0.40 and 0.38 for predicting no change", "work of separation": "an error in a change of 1.04 J/m², against a bar of 0.45 and 0.54 for predicting no change"}}, "known_limit": "Against measurements of liquid metals on crystals with a gap, this method's works of separation did worse than predicting no change. They are those of ideal, clean faces, and can be many times the measured ones, above all on diamond, SiC and nitrides.", "warnings": ["Nothing tests how far the two crystals would react in time, or whether this interface could be grown. Other faces, endings or oxygen contents can give very different values."], "substrate": {"formula": "WSe2", "space_group": "P6_3/mmc", "lattice_lengths_A": [3.299, 3.299, 13.083], "face": "(0001)", "cells_in_the_ending": 1, "outer_planes_before_relaxing": "Se, W at 1.7 Å", "on_the_relaxed_bare_face": "each element's outermost atom lies at a depth of 0.0 Å for Se and 1.7 Å for W", "hse06_gap_eV": 1.42, "r2scan_rvv10_gap_without_spin_orbit_coupling_eV": 1.12, "spin_orbit_coupling_included": true, "bare_ionisation_energy_eV": 5.12, "bare_electron_affinity_eV": 3.7}, "film": {"formula": "PdAs2", "space_group": "Pa-3", "lattice_lengths_A": [6.01, 6.01, 6.01], "face": "(111)", "cells_in_the_ending": 1, "outer_planes_before_relaxing": "As, Pd₄ at 0.5 Å, As at 1.0 Å, As₃ at 1.9 Å", "on_the_relaxed_bare_face": "each element's outermost atom lies at a depth of 0.0 Å for As and 0.6 Å for Pd", "note": "The lattice lengths are the unstrained crystal's, and the bare levels the strained film's.", "bare_work_function_eV": 4.64}, "fit": "1 cell of PdAs₂(111) on 7 of WSe₂(0001), with [1-10] along [5-4-10], in 66.0 Å² and 132 atoms; the film is strained by +2.7% and +2.7% in the plane and −2.5% along its normal", "values": {"electron_barrier_eV": 0.34, "hole_barrier_eV": 1.08, "work_of_separation_J_per_m2": 0.6, "shortest_distance_across_A": 2.51, "interface_dipole_eV": 0.6}, "standard_errors": {}, "definitions": {"electron_barrier_eV": "The substrate's conduction edge less the Fermi level.", "hole_barrier_eV": "The Fermi level less the substrate's valence edge.", "work_of_separation_J_per_m2": "The energy to part the interface into two relaxed slabs, with the film still strained.", "shortest_distance_across_A": "The shortest distance between an atom of the substrate and one of the film.", "interface_dipole_eV": "How far joining raises the film's levels against the substrate's, from where a common vacuum level puts them."}, "search": ["the learned potential PET-MAD, with D3's dispersion, relaxed 96 placings of 3 pairs of endings, and has a work of separation of 0.86 J/m² for this one", "WSe₂ ends, before relaxing and in one cell of its face, in Se, W at 1.7 Å", "PdAs₂ ends, before relaxing and in one cell of its face, in As, Pd₄ at 0.5 Å, As at 1.0 Å, As₃ at 1.9 Å"], "other_endings": ["in the same DFT with PdAs₂ ending in As₃, As at 0.8 Å, Pd₄ at 1.3 Å, As at 1.9 Å, which ranks 0.19 J/m² behind: electron barrier 0.98 eV, hole barrier 0.44 eV, dipole +0.25 eV and work of separation 0.40 J/m², with a bare work function of 4.93 eV for PdAs₂ and As–Se nearest across (its joined cell's furthest atom, of As, moved 1.08 Å)", "in the same DFT with PdAs₂ ending in As₃, As₃ at 0.8 Å, As at 1.6 Å, Pd₄ at 2.1 Å, which ranks 0.27 J/m² behind: electron barrier 1.02 eV, hole barrier 0.40 eV, dipole +0.13 eV and work of separation 0.33 J/m², with a bare work function of 4.85 eV for PdAs₂ and As–Se nearest across (its joined cell's furthest atom, of As, moved 1.01 Å)"], "bonding": "shortest distance across 2.51 Å (As–Se, the film's atom first); contacts within 1.17 times their covalent radii and 0.7 Å of both atoms' shortest: As–Se 1.5 per nm² at 2.51 Å, Pd–Se 4.5 per nm² at 2.71–2.73 Å", "structure": {"cell_A": [[-1.65, 8.572, 0.0], [-6.599, -5.715, 0.0], [0.0, 0.0, 51.2]], "symbols": "Se W Se Se W Se Se W Se Se W Se Se W Se Se W Se Se W Se Se W Se Se W Se Se W Se Se W Se Se W Se Se W Se Se W Se Se W Se Se W Se Se W Se Se W Se Se W Se Se W Se Se W Se Se W Se Se W Se Se W Se Se W Se Se W Se Se W Se Se W Se As As As As As As As Pd Pd Pd Pd As As As As As As As As Pd Pd Pd Pd As As As As As As As As Pd Pd Pd Pd As As As As As As As As Pd Pd Pd Pd As", "substrate_atoms": 84, "positions_from_the_learned_potential_A": [[-3.29, -1.91, 6.69], [-4.95, -0.96, 8.35], [-3.3, -1.91, 10.01], [-4.95, -0.95, 13.33], [-3.3, -1.9, 15.0], [-4.95, -0.95, 16.66], [-3.3, -1.9, 19.87], [-4.95, -0.95, 21.54], [-3.3, -1.9, 23.2], [-4.98, -0.97, 26.51], [-3.3, -1.88, 28.16], [-4.96, -1.01, 29.85], [-4.94, 0.95, 6.69], [-6.59, 1.9, 8.35], [-4.95, 0.95, 10.01], [-6.6, 1.9, 13.33], [-4.95, 0.95, 15.0], [-6.6, 1.9, 16.66], [-4.95, 0.95, 19.87], [-6.6, 1.9, 21.54], [-4.95, 0.95, 23.2], [-6.61, 1.87, 26.52], [-4.96, 0.92, 28.2], [-6.59, 1.91, 29.85], [-1.64, 0.95, 6.69], [-3.3, 1.9, 8.35], [-1.65, 0.95, 10.01], [-3.3, 1.9, 13.33], [-1.65, 0.95, 15.0], [-3.3, 1.9, 16.66], [-1.65, 0.95, 19.87], [-3.3, 1.9, 21.54], [-1.65, 0.95, 23.2], [-3.32, 1.86, 26.5], [-1.67, 0.93, 28.17], [-3.31, 1.88, 29.86], [-3.29, 3.8, 6.69], [-4.95, 4.76, 8.35], [-3.3, 3.8, 10.01], [-4.95, 4.76, 13.33], [-3.3, 3.81, 15.0], [-4.95, 4.76, 16.66], [-3.3, 3.81, 19.87], [-4.95, 4.76, 21.54], [-3.3, 3.81, 23.2], [-4.97, 4.74, 26.51], [-3.28, 3.76, 28.16], [-4.97, 4.74, 29.69], [-6.59, 3.8, 6.69], [-6.59, -3.82, 8.35], [-6.59, 3.8, 10.01], [-6.6, -3.81, 13.33], [-6.6, 3.81, 15.0], [-6.6, -3.81, 16.66], [-6.6, 3.81, 19.87], [-6.6, -3.81, 21.54], [-6.6, 3.81, 23.2], [-6.63, -3.82, 26.5], [-6.66, 3.78, 28.16], [-6.63, -3.83, 29.86], [-6.59, -1.91, 6.69], [-1.65, 4.76, 8.35], [-6.59, -1.91, 10.01], [-1.65, 4.76, 13.33], [-6.6, -1.9, 15.0], [-1.65, 4.76, 16.66], [-6.6, -1.9, 19.87], [-1.65, 4.76, 21.54], [-6.6, -1.9, 23.2], [-1.65, 4.75, 26.51], [-6.63, -1.93, 28.2], [-1.7, 4.75, 29.85], [-1.64, 6.66, 6.69], [-1.65, -0.96, 8.35], [-1.65, 6.66, 10.01], [-1.65, -0.95, 13.33], [-1.65, 6.67, 15.0], [-1.65, -0.95, 16.66], [-1.65, 6.67, 19.87], [-1.65, -0.95, 21.54], [-1.65, 6.67, 23.2], [-1.64, -0.97, 26.5], [-1.66, 6.66, 28.2], [-1.66, -0.96, 29.86], [-4.07, 1.69, 44.5], [-6.39, -3.1, 44.51], [-2.78, 7.02, 44.5], [-2.11, 3.0, 43.62], [-7.88, 3.14, 43.61], [-3.24, -0.52, 43.62], [-6.61, -0.03, 43.13], [-1.67, 0.92, 42.21], [-5.09, -1.99, 42.51], [-2.47, 5.34, 42.51], [-5.69, 2.27, 42.51], [-4.96, 4.73, 41.99], [-2.75, 7.34, 41.07], [-3.81, 1.5, 41.07], [-6.69, -3.23, 41.07], [-7.07, 2.08, 40.34], [-4.56, -0.7, 40.34], [-1.62, 4.23, 40.35], [-4.97, 4.73, 39.51], [-6.62, -0.03, 39.03], [-3.32, 2.82, 39.03], [-5.79, -4.32, 39.03], [-2.49, -1.46, 39.03], [-1.67, 0.92, 38.54], [-6.1, -2.16, 37.75], [-2.12, 6.29, 37.75], [-5.04, 1.48, 37.75], [-3.84, -1.73, 36.92], [-2.87, 4.13, 36.92], [-6.53, 3.22, 36.92], [-1.67, 0.91, 36.13], [-4.96, 4.73, 35.61], [-1.65, 7.6, 35.65], [-4.13, 0.42, 35.65], [-0.86, 3.29, 35.65], [-6.62, -0.04, 35.17], [-4.42, 2.56, 34.34], [-5.46, -3.24, 34.34], [-3.37, 6.29, 34.34], [-2.14, 2.98, 33.49], [-7.9, 3.15, 33.49], [-3.22, -0.52, 33.49], [-6.62, -0.03, 32.77], [-1.67, 0.92, 32.25], [-4.96, -1.9, 32.33], [-2.46, 5.17, 32.33], [-5.84, 2.34, 32.33], [-4.97, 4.73, 32.17]], "relaxed_positions_A": [[-3.29, -1.91, 6.69], [-4.95, -0.96, 8.35], [-3.3, -1.91, 10.01], [-4.95, -0.95, 13.33], [-3.3, -1.9, 15.0], [-4.95, -0.95, 16.66], [-3.3, -1.9, 19.87], [-4.95, -0.95, 21.54], [-3.3, -1.9, 23.2], [-4.97, -0.96, 26.45], [-3.3, -1.88, 28.1], [-4.95, -0.99, 29.81], [-4.94, 0.95, 6.69], [-6.59, 1.9, 8.35], [-4.95, 0.95, 10.01], [-6.6, 1.9, 13.33], [-4.95, 0.95, 15.0], [-6.6, 1.9, 16.66], [-4.95, 0.95, 19.87], [-6.6, 1.9, 21.54], [-4.95, 0.95, 23.2], [-6.61, 1.88, 26.45], [-4.96, 0.93, 28.13], [-6.59, 1.91, 29.81], [-1.64, 0.95, 6.69], [-3.3, 1.9, 8.35], [-1.65, 0.95, 10.01], [-3.3, 1.9, 13.33], [-1.65, 0.95, 15.0], [-3.3, 1.9, 16.66], [-1.65, 0.95, 19.87], [-3.3, 1.9, 21.54], [-1.65, 0.95, 23.2], [-3.32, 1.87, 26.44], [-1.66, 0.94, 28.12], [-3.31, 1.88, 29.82], [-3.29, 3.8, 6.69], [-4.95, 4.76, 8.35], [-3.3, 3.8, 10.01], [-4.95, 4.76, 13.33], [-3.3, 3.81, 15.0], [-4.95, 4.76, 16.66], [-3.3, 3.81, 19.87], [-4.95, 4.76, 21.54], [-3.3, 3.81, 23.2], [-4.96, 4.75, 26.46], [-3.28, 3.76, 28.11], [-4.96, 4.75, 29.66], [-6.59, 3.8, 6.69], [-6.59, -3.82, 8.35], [-6.59, 3.8, 10.01], [-6.6, -3.81, 13.33], [-6.6, 3.81, 15.0], [-6.6, -3.81, 16.66], [-6.6, 3.81, 19.87], [-6.6, -3.81, 21.54], [-6.6, 3.81, 23.2], [-6.63, -3.81, 26.45], [-6.65, 3.78, 28.1], [-6.62, -3.82, 29.82], [-6.59, -1.91, 6.69], [-1.65, 4.76, 8.35], [-6.59, -1.91, 10.01], [-1.65, 4.76, 13.33], [-6.6, -1.9, 15.0], [-1.65, 4.76, 16.66], [-6.6, -1.9, 19.87], [-1.65, 4.76, 21.54], [-6.6, -1.9, 23.2], [-1.65, 4.76, 26.46], [-6.61, -1.92, 28.14], [-1.69, 4.75, 29.8], [-1.64, 6.66, 6.69], [-1.65, -0.96, 8.35], [-1.65, 6.66, 10.01], [-1.65, -0.95, 13.33], [-1.65, 6.67, 15.0], [-1.65, -0.95, 16.66], [-1.65, 6.67, 19.87], [-1.65, -0.95, 21.54], [-1.65, 6.67, 23.2], [-1.64, -0.96, 26.45], [-1.66, 6.66, 28.14], [-1.66, -0.96, 29.81], [-4.06, 1.7, 44.48], [-6.38, -3.09, 44.5], [-2.77, 7.03, 44.48], [-2.1, 3.01, 43.61], [-7.88, 3.14, 43.6], [-3.24, -0.51, 43.61], [-6.61, -0.03, 43.12], [-1.66, 0.92, 42.2], [-5.08, -1.98, 42.5], [-2.47, 5.34, 42.49], [-5.68, 2.27, 42.5], [-4.96, 4.73, 41.97], [-2.74, 7.35, 41.06], [-3.8, 1.5, 41.06], [-6.68, -3.23, 41.06], [-7.06, 2.08, 40.33], [-4.55, -0.7, 40.33], [-1.61, 4.23, 40.33], [-4.96, 4.73, 39.5], [-6.61, -0.03, 39.01], [-3.31, 2.83, 39.01], [-5.79, -4.32, 39.01], [-2.49, -1.46, 39.01], [-1.66, 0.92, 38.53], [-6.09, -2.15, 37.73], [-2.11, 6.29, 37.73], [-5.03, 1.48, 37.73], [-3.84, -1.73, 36.92], [-2.87, 4.13, 36.91], [-6.53, 3.22, 36.92], [-1.65, 0.93, 36.11], [-4.96, 4.73, 35.59], [-1.65, 7.62, 35.65], [-4.11, 0.42, 35.65], [-0.87, 3.3, 35.65], [-6.61, -0.02, 35.18], [-4.36, 2.55, 34.35], [-5.49, -3.27, 34.34], [-3.38, 6.34, 34.35], [-2.1, 3.01, 33.47], [-7.88, 3.12, 33.48], [-3.23, -0.49, 33.47], [-6.62, -0.02, 32.77], [-1.65, 0.94, 32.31], [-4.96, -1.9, 32.36], [-2.48, 5.21, 32.38], [-5.8, 2.36, 32.37], [-4.97, 4.76, 32.18]], "largest_force_eV_per_A": 0.021}, "run_times": ["structure search with the learned potential PET-MAD and D3 (132 atoms): 346 s on 16 vCPUs (AMD EPYC).", "r²SCAN+rVV10 potentials and edges of a bulk crystal in our DFT code (6 atoms): 6 s on 16 vCPUs (AMD EPYC).", "HSE06 band edges of a bulk crystal in our DFT code (6 atoms): 15 s on 16 vCPUs (AMD EPYC).", "r²SCAN+rVV10 relaxation of a slab in our DFT code, 7 runs (48 to 132 atoms): 85 to 983 s each on 16 vCPUs (Intel Xeon).", "r²SCAN+rVV10 single point of a slab in our DFT code, 7 runs (48 to 132 atoms): 44 to 940 s each on 16 vCPUs (AMD EPYC, Intel Xeon)."]}